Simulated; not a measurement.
{"formula": "K2EuP2S7", "space_group": "C2", "property": "plasma frequency and Fermi velocity", "method": {"name": "r²SCAN+rVV10", "program": "The DFT code and BoltzTraP2 26.3.1", "known_error": "In our tests on 28 metals, its plasma frequencies missed the measured ones by 13% in the median and were mostly too high, most of all in the magnets Fe and FeSn, at 1.7 and 2.6 times the measured."}, "notes": ["BoltzTraP2 interpolated the bands from 262 irreducible k-points. The sums over the Fermi surface are at 300 K, without spin–orbit coupling. The plasma frequency is Drude's, unscreened. All electrons are taken to have one mean free path λ, which isn't calculated. Correlations that make electrons heavier are left out.", "These are the figures of the magnetic order that is given, and can change much with that order.", "The remaining notes are on the crystal's structure and ground state.", "r²SCAN can make the volume of a compound of divalent Eu 5% too small."], "caution": "Some of these results are doubtful; see the notes after them.", "structure": {"cell": {"a": 22.533, "b": 6.652, "c": 8.557, "beta": 77.36}, "sites": [["K", "4c", 0.0296, 0.0137, 0.2256], ["K", "4c", 0.1961, 0, 0.641], ["Eu", "4c", 0.1553, 0.5012, 0.0532], ["P", "4c", 0.0309, 0.5143, 0.8797], ["P", "4c", 0.2001, 0.0406, 0.2329], ["S", "4c", 0.0222, 0.5119, 0.2794], ["S", "4c", 0.0817, 0.263, 0.8821], ["S", "4c", 0.0821, 0.7641, 0.8855], ["S", "4c", 0.15, 0.7902, 0.3085], ["S", "4c", 0.1539, 0.2795, 0.3475], ["S", "4c", 0.2169, 0.5129, 0.713], ["S", "4c", 0.2131, 0.0923, 0.9911]], "relaxed_in": "r²SCAN+rVV10", "starting_structure": "a guess, made by putting other elements into another crystal's structure, and relaxing or resizing it with learned potentials"}, "values": {"plasma_frequency_eV": 0.47, "rms_fermi_velocity_1e5_m_per_s": 0.84, "resistivity_times_mean_free_path_1e-16_ohm_m2": 246, "lowest_plasma_frequency_eV": 0.15, "highest_plasma_frequency_eV": 0.63, "resistivity_times_mean_free_path_along_best_axis_1e-16_ohm_m2": 141, "resistivity_times_mean_free_path_along_worst_axis_1e-16_ohm_m2": 898, "spin_polarisation_of_current_percent": 56}, "ground_state": {"method": "r²SCAN+rVV10", "program": "dft", "energy_above_hull_meV_per_atom": 13, "magnetic_order": "ferromagnetic", "kind_of_order_is_decided_in_this_method": false}, "notes_on_the_results": {"notes": ["The plasma frequency is 0.63 eV along b, 0.48 at 2° from a and 0.15 at 2° from the normal to the ab plane, with a root mean square of 0.47.", "The resistivity times λ is 141 × 10⁻¹⁶ Ω m² along b, 249 at 3° from a and 898 at 3° from the normal to the ab plane, with a harmonic mean of 246.", "The mean plasma frequency is 0.41 eV for the majority spin and 0.22 eV for the minority spin, which add in squares. In these sums the two spins have 0.26 and 0.04 states per eV and atom, with root-mean-square velocities of 0.80 and 1.07 × 10⁵ m/s. With one relaxation time, the current's spin polarisation is 56%, in favour of the majority spin.", "A plasma frequency under 0.2 eV may be mostly the k-mesh's noise.", "r²SCAN+rVV10 puts europium's filled 4f states too high, so the real crystal may be a semiconductor, with no Fermi surface.", "The remaining notes are on the crystal's structure and ground state.", "The crystal's relaxation moved far from the starting structure.", "The magnetic order is undecided, since the lowest states are too close to rank with confidence.", "The ground state's Fermi level lies about 0.3 eV below a gap of about 2.5 eV, with 2 holes between them for every 24 atoms. r²SCAN puts europium's filled 4f states too high, which often closes a gap, and then makes its magnetic order unreliable. In that functional the crystal's electrons nearly fill whole bands, so the real one may well be a semiconductor.", "r²SCAN+rVV10 can choose the wrong magnetic order in a metal."]}, "run_times": {"this_property": ["r²SCAN+rVV10 single point with band energies, 5 runs (24 atoms, 192 k-points, spin-polarised): from 2.2 min (bands at 43 k-points) to 8.2 min (bands at 320 k-points) on 16 vCPUs (Intel Xeon), summing to 27 min.", "BoltzTraP2, band interpolation and Boltzmann transport, 3 runs (24 atoms, 15 bands): from 2 s (43 irreducible k-points) to 4 s (262 irreducible k-points) on 4 vCPUs (AMD EPYC), summing to 9 s.", "Together these used 7.1 vCPU-hours."]}}